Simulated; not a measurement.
{"formula": "RaS", "space_group": "Fm-3m", "property": "effective masses", "method": {"name": "r²SCAN+rVV10 without spin–orbit coupling or phonons, as the bare bands' conductivity masses, averaged over each edge's carriers at 300 K", "program": "The DFT code and BoltzTraP2 26.3.1", "known_error": "In our tests against HSE06 with spin–orbit coupling, r²SCAN's mean masses were 8% off for the electrons of 12 semiconductors and 13% off for the holes of nine, which were mostly too light."}, "notes": ["The distance to the next band is the least at one k-point, among the states within 0.1 eV of the edge.", "Spin–orbit coupling on its heavy atoms can change the masses markedly.", "Spin–orbit coupling splits a degenerate valence top, and in our tests on nine cubic crystals made the holes' density-of-states mass 1.8 times lighter.", "The remaining notes are on the crystal's structure and ground state.", "Nearly all the compounds of Ra from which the hull is built are copies of like elements' compounds, so a missing competing phase is likelier than usual.", "The gap in r²SCAN+rVV10 is typically 20 to 30% too narrow, by our tests.", "With spin–orbit coupling a gap in r²SCAN+rVV10 is usually too narrow, so it needn't be nearer the real one than the gap without."], "structure": {"cell": {"a": 6.585}, "sites": [["Ra", "4a", 0, 0, 0], ["S", "4b", 0.5, 0.5, 0.5]], "relaxed_in": "r²SCAN+rVV10", "starting_structure": "a guess, made by putting other elements into another crystal's structure, with its cell estimated from like compounds, by learned potentials and a fit to DFT's volumes"}, "values": {"electron_mass_mₑ": 0.46, "electron_density_of_states_mass_mₑ": 1.1, "effective_density_of_conduction_states_at_300_K_per_cm3": 2.8e+19, "conduction_bottom_at": "X", "distance_to_the_next_conduction_band_eV": 3.26, "hole_mass_mₑ": 1.0, "hole_density_of_states_mass_mₑ": 6.5, "effective_density_of_valence_states_at_300_K_per_cm3": 4.2e+20, "valence_top_at": "X", "distance_to_the_next_valence_band_eV": 0.0}, "ground_state": {"method": "r²SCAN+rVV10", "program": "dft", "energy_above_hull_meV_per_atom": 0, "magnetic_order": "none"}, "notes_on_the_results": {"notes": ["Two bands meet at the valence top, to within 5 meV."]}, "run_times": {"this_property": ["r²SCAN+rVV10 single point with band energies, 6 runs (2 atoms, 5×5×5 k-mesh): from 4 s (bands at 35 k-points) to 8 s (bands at 320 k-points) on 4 vCPUs (AMD EPYC), summing to 42 s.", "BoltzTraP2, band interpolation and Boltzmann transport (2 atoms, 4 bands, 665 irreducible k-points): 32 s on 4 vCPUs (AMD EPYC).", "Together these used 4.9 vCPU-minutes."]}}